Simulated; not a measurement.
{"formula": "RbNa2Au3P2", "space_group": "R-3m", "property": "Bader charges", "method": {"name": "r²SCAN, with Bader's analysis of the density", "program": "our DFT code", "known_error": "In our tests on over 100 crystals, our DFT code's and VASP's mean charges of an element differed by 0.01 e in the median, and by about 0.3 e at most, in perchlorates, where our DFT code's match a calculation with all the electrons."}, "notes": ["A Bader charge is not an oxidation state: in a salt it's usually smaller, and in an alloy it also counts how the atoms share the space.", "Our own script averages the atoms' charges, and gives any maximum of the density on a bond between two like atoms of a non-metal or metalloid to those atoms.", "The values leave out spin–orbit coupling.", "The remaining notes are on the crystal's structure and ground state.", "With spin–orbit coupling a gap in r²SCAN is usually too narrow, so it needn't be nearer the real one than the gap without."], "structure": {"cell": {"a": 5.898, "c": 19.034}, "sites": [["Rb", "3a", 0, 0, 0], ["Na", "6c", 0, 0, 0.4125], ["Au", "9d", 0.5, 0, 0.5], ["P", "6c", 0, 0, 0.2567]], "relaxed_in": "r²SCAN", "starting_structure": "a guess, made by putting other elements into another crystal's structure, and relaxing or resizing it with learned potentials"}, "values": {"mean_charges_e": {"Rb": 0.77, "Na": 0.85, "Au": -0.37, "P": -0.68}, "mean_basin_volumes_Å3": {"Rb": 27.0, "Na": 10.7, "Au": 26.9, "P": 31.0}}, "ground_state": {"method": "r²SCAN", "program": "our DFT code", "energy_above_hull_meV_per_atom": 13, "magnetic_order": "none"}, "notes_on_the_results": {"notes": ["The remaining notes are on the crystal's structure and ground state.", "At its size, the gap in r²SCAN is typically 20 to 40% too narrow, by our tests, and can be under half the real one."]}, "run_times": {"this_property": ["Our DFT code, r²SCAN single point with Bader charges (8 atoms, 200 k-points): 16 s on 4 vCPUs (Intel Xeon)."]}}